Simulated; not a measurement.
{"series": "Thermal ALD from Ru(tmm)(CO)3 and H2O", "what_changes": "the film or its face", "about": "These values are gathered from the members' own records, and the series may have further members that aren't given here. A pair of members is compared in the methods that have both. The methods disagree on it if two put it in opposite orders, each by more than any stated margin, and it's otherwise too close to tell if one is within that margin. Signs are counted likewise. A percentage is null where the mean size is within the margin. Agreement between methods doesn't show that they're right.", "quantities": [{"quantity": "the lowest temperature at which the film grows, limited or not, in K", "methods_and_checks": ["Our own mean-field simulations of thermal ALD on one face of the film, every 25 °C from 50 to 650 °C, with rate constants from plane-wave DFT: rev-vdW-DF2's structures and vibrations, and each functional's single points. Doses are 10 Pa of the precursor for 2 s and 100 Pa of each co-reactant for 10 s. optB88-vdW is close kin to rev-vdW-DF2, and RPBE has no dispersion, which can give a molecule a false barrier to landing. The model has only the film's own surface and buries free carbon only where a quantity says so, so it can miss the decomposition that ends a real window. It assumes that by-products never return, so that an uphill cycle can run, that a dose of Si or B limits itself, and that just one layer of a compound film can react in a cycle, and mixes freely. It also assumes that H and a co-reactant's own species don't crowd the precursor's, though in DFT's layers they do. Many windows rest on that, so a note gives rev-vdW-DF2's value with shared crowding where it differs. Each cycle has its own list of steps, whose choice can change a carbon-bearing precursor's growth hundreds of times, and decide whether there is any. A full layer can jam, since a step's products need their whole size in it, which can give a false lack of growth. Growth can be very sensitive to those sizes: making one residue 7% smaller cut one cycle's a hundredfold, and giving fragments that differ only in H their own sizes, in place of one, moved some onsets by over 200 K, in several functionals alike. Growth counts as the film's where it's near its composition, the precursor doesn't go on depositing with its residues, and no one foreign solid stays favoured, with over one atom a nm² of its foreign elements on the face, through all the doses (in unlimited growth, the precursor's) of the last cycle, or of most of the last ones where they swing. One usually is after some dose, so a real film may be impure. Growth doesn't count as self-limited where a longer dose of the precursor, or of a co-reactant with Al or Zn, was found to raise the deposit steeply, to several layers. All four functionals put every checked deposition from a halide, a carbonyl or RuO4 too far uphill, by about half of its enthalpy's mean size, so a lack of growth, or etching, may be false even where they agree. This model missed our pass mark against published processes (70% of each outcome right, and temperatures within 50 K, better than guessing their median and 75% in order). So did an earlier version, whose cases guided its changes. It ran at its own doses, on flat faces, and is fitted to no case, but wasn't built blind to any. Growth counted, self-limited or not, at any temperature that the paper tried, unless one foreign solid stayed favoured. The figures are rev-vdW-DF2's. Its new cases are too few for a pass. Of 6 processes that grew the metal, it grew it in 3, but all of those are just old cases with one more dose. In 6 that grew an oxide or a nitride, it grew no metal, but nothing else either. For 7 precursors, its temperatures of decomposition were a mean 219 K from the published ones (42% of the absolute temperature; +162 K with its sign), or 120 K (23%; +40 K) if their carbon can become graphite, against 85 K for guessing their median. Many of the published ones are only upper bounds, and one is disputed. On the old cases, which are no test of the changes, it grew the metal in 19 of the 24 that did (RPBE in 4, and rev-vdW-DF2 in 2 if every adsorbate crowds every other), and wrongly in 3 of the 11 that didn't. It was off by 78 K (16%; +58 K) in 18 lowest reported temperatures of growth, against 47 K for guessing, and by 267 K (50%; +255 K) in 8 of decomposition, or 126 K (24%; +37 K) with graphite, against 86 K. Temperatures outside 50 to 650 °C count as those ends, and without graphite 9 of the 15 precursors didn't decompose below 650 °C. Most of the processes that grew the metal burn the ligands of Ru, Rh or Ir, and none confirms the model's growth from a chloride, or of a silicide or an aluminide. The model also missed our pass mark on published processes for Co, Cu, Ni, Pt, W and four nitrides, with no silicide or aluminide among them. They were listed beforehand, but the model was then changed after runs on closely related cycles, and a few weren't calculated. In rev-vdW-DF2 it grew the metal in 13 of 15 that did (7 if every adsorbate crowds every other, and 4 in RPBE), though two of those were only a Cu precursor's own decomposition. The count stayed at 13 until more of nitrogen's steps were added, which made it 14, but that came after these results had been seen, so the gain is no test. It grew the metal in just 2 of 12 more that had been set aside as poorer tests. It grew a conducting nitride in 2 of 10 that did, and only from 450 °C. Of 28 that gave an oxide, another nitride or nothing, it wrongly grew the conductor in 11 (4 with that crowding), and nothing in 14. With O₂ or O₃ as the only co-reactant, all 12 processes of Co, Cu, Ni and W really gave oxides, but it gave the metal in 7. It was off by a mean 122 K (23% of the absolute temperature; +89 K with its sign) in 11 lowest reported temperatures of growth, most of all on the nitrides, against 79 K for guessing their median. In 11 temperatures of decomposition, many only bounds and none on Cu or Ni, it was off by 264 K (51%; +264 K), or 135 K (26%; +84 K) with graphite, against 66 K. Those figures count as 650 °C the 2 that didn't grow below that, and the 7 that didn't decompose (1 with graphite)."], "members": [{"member": "Ru(0001)", "note": "With shared crowding, none. The cycles already deposit from 523 K in rev-vdW-DF2 (solid C), 548 K in r²SCAN+rVV10 (solid C), 498 K in optB88-vdW (solid C) and 573 K in RPBE (solid C), and only the favouring of that solid keeps this from counting. How much of it would form wasn't calculated. At 350 °C rev-vdW-DF2 favours solid C after Ru(tmm)(CO)3, by 1.08 eV an atom; and RuO2 after H2O, by 0.19 eV an atom. The model keeps such atoms on top, for another dose to remove, so a real film may be less pure, or that solid. The precursor's carbon has no sink in the model's main runs, so any that stays shuts the face, and limits the growth by assumption. A lack of deposition by the precursor alone, or a window's upper end, is therefore no sign that it's stable. In the other limit, if its carbon can also become graphite with no barrier, which may be too easy, the precursor alone first goes on depositing at 300 °C in rev-vdW-DF2. Only bare C atoms and chains become graphite, so any other fragments can jam the face, and delay that by over 100 K.", "rev-vdW-DF2": 573.0, "r²SCAN+rVV10": 598.0, "optB88-vdW": 573.0, "RPBE": 648.0}, {"member": "Ru(10-11)", "note": "With shared crowding, none. The cycles already deposit from 498 K in rev-vdW-DF2 (solid C), 498 K in r²SCAN+rVV10 (solid C), 473 K in optB88-vdW (solid C) and 573 K in RPBE (solid C), and only the favouring of that solid keeps this from counting. How much of it would form wasn't calculated. At 350 °C rev-vdW-DF2 favours solid C after Ru(tmm)(CO)3, by 0.76 eV an atom; and RuO2 after H2O, by 0.14 eV an atom. The model keeps such atoms on top, for another dose to remove, so a real film may be less pure, or that solid. The precursor's carbon has no sink in the model's main runs, so any that stays shuts the face, and limits the growth by assumption. A lack of deposition by the precursor alone, or a window's upper end, is therefore no sign that it's stable. In the other limit, if its carbon can also become graphite with no barrier, which may be too easy, the precursor alone first goes on depositing at 275 °C in rev-vdW-DF2. Only bare C atoms and chains become graphite, so any other fragments can jam the face, and delay that by over 100 K.", "rev-vdW-DF2": 548.0, "r²SCAN+rVV10": 548.0, "optB88-vdW": 523.0, "RPBE": 623.0}, {"member": "Ru(10-15)", "note": "With shared crowding, 498 K. At 300 °C rev-vdW-DF2 favours solid C after Ru(tmm)(CO)3, by 0.84 eV an atom; and RuO2 after H2O, by 0.13 eV an atom. The model keeps such atoms on top, for another dose to remove, so a real film may be less pure, or that solid. In the model all sites are alike, and each fragment and top has the best place that was found, so on this face every site can act as the step's edge, and the terraces have no paths of their own. As the precursor lands, a ligand already lets go of much of its hold on the metal, so its binding includes that, and its first barriers aren't those of the whole molecule. Whether a search finds such a form is partly chance, and can make similar precursors' binding differ by over 2 eV. The precursor's carbon has no sink in the model's main runs, so any that stays shuts the face, and limits the growth by assumption. A lack of deposition by the precursor alone, or a window's upper end, is therefore no sign that it's stable. In the other limit, if its carbon can also become graphite with no barrier, which may be too easy, the precursor alone first goes on depositing at 125 °C in rev-vdW-DF2. Only bare C atoms and chains become graphite, so any other fragments can jam the face, and delay that by over 100 K.", "rev-vdW-DF2": 448.0, "r²SCAN+rVV10": 498.0, "optB88-vdW": 448.0, "RPBE": 548.0}], "agreement": {"margin": 25.0, "all methods but RPBE": {"on_each_member's_sign": {"agree": 3, "disagree": 0}, "on_each_pair's_order": {"agree": 2, "disagree": 0, "too_close_to_tell": 1}}, "all methods": {"on_each_member's_sign": {"agree": 3, "disagree": 0}, "on_each_pair's_order": {"agree": 2, "disagree": 0, "too_close_to_tell": 1}}, "r²SCAN+rVV10 against rev-vdW-DF2": {"on_each_member's_sign": {"agree": 3, "disagree": 0}, "on_each_pair's_order": {"agree": 2, "disagree": 0, "too_close_to_tell": 1}, "mean_difference": 25.0, "mean_absolute_difference_as_percent_of_the_mean_size": 4.8, "mean_absolute_difference_in_changes_between_members_as_percent_of_their_mean_size": 40.0}, "optB88-vdW against rev-vdW-DF2": {"on_each_member's_sign": {"agree": 3, "disagree": 0}, "on_each_pair's_order": {"agree": 2, "disagree": 0, "too_close_to_tell": 1}, "mean_difference": -8.33, "mean_absolute_difference_as_percent_of_the_mean_size": 1.6, "mean_absolute_difference_in_changes_between_members_as_percent_of_their_mean_size": 20.0}, "RPBE against rev-vdW-DF2": {"on_each_member's_sign": {"agree": 3, "disagree": 0}, "on_each_pair's_order": {"agree": 2, "disagree": 0, "too_close_to_tell": 1}, "mean_difference": 83.3, "mean_absolute_difference_as_percent_of_the_mean_size": 15.9, "mean_absolute_difference_in_changes_between_members_as_percent_of_their_mean_size": 20.0}}}, {"quantity": "the lowest temperature at which one dose of the precursor by itself leaves a C atom a nm² in broken ligands, in K", "methods_and_checks": ["Our own mean-field simulations of thermal ALD on one face of the film, every 25 °C from 50 to 650 °C, with rate constants from plane-wave DFT: rev-vdW-DF2's structures and vibrations, and each functional's single points. Doses are 10 Pa of the precursor for 2 s and 100 Pa of each co-reactant for 10 s. optB88-vdW is close kin to rev-vdW-DF2, and RPBE has no dispersion, which can give a molecule a false barrier to landing. The model has only the film's own surface and buries free carbon only where a quantity says so, so it can miss the decomposition that ends a real window. It assumes that by-products never return, so that an uphill cycle can run, that a dose of Si or B limits itself, and that just one layer of a compound film can react in a cycle, and mixes freely. It also assumes that H and a co-reactant's own species don't crowd the precursor's, though in DFT's layers they do. Many windows rest on that, so a note gives rev-vdW-DF2's value with shared crowding where it differs. Each cycle has its own list of steps, whose choice can change a carbon-bearing precursor's growth hundreds of times, and decide whether there is any. A full layer can jam, since a step's products need their whole size in it, which can give a false lack of growth. Growth can be very sensitive to those sizes: making one residue 7% smaller cut one cycle's a hundredfold, and giving fragments that differ only in H their own sizes, in place of one, moved some onsets by over 200 K, in several functionals alike. Growth counts as the film's where it's near its composition, the precursor doesn't go on depositing with its residues, and no one foreign solid stays favoured, with over one atom a nm² of its foreign elements on the face, through all the doses (in unlimited growth, the precursor's) of the last cycle, or of most of the last ones where they swing. One usually is after some dose, so a real film may be impure. Growth doesn't count as self-limited where a longer dose of the precursor, or of a co-reactant with Al or Zn, was found to raise the deposit steeply, to several layers. All four functionals put every checked deposition from a halide, a carbonyl or RuO4 too far uphill, by about half of its enthalpy's mean size, so a lack of growth, or etching, may be false even where they agree. This model missed our pass mark against published processes (70% of each outcome right, and temperatures within 50 K, better than guessing their median and 75% in order). So did an earlier version, whose cases guided its changes. It ran at its own doses, on flat faces, and is fitted to no case, but wasn't built blind to any. Growth counted, self-limited or not, at any temperature that the paper tried, unless one foreign solid stayed favoured. The figures are rev-vdW-DF2's. Its new cases are too few for a pass. Of 6 processes that grew the metal, it grew it in 3, but all of those are just old cases with one more dose. In 6 that grew an oxide or a nitride, it grew no metal, but nothing else either. For 7 precursors, its temperatures of decomposition were a mean 219 K from the published ones (42% of the absolute temperature; +162 K with its sign), or 120 K (23%; +40 K) if their carbon can become graphite, against 85 K for guessing their median. Many of the published ones are only upper bounds, and one is disputed. On the old cases, which are no test of the changes, it grew the metal in 19 of the 24 that did (RPBE in 4, and rev-vdW-DF2 in 2 if every adsorbate crowds every other), and wrongly in 3 of the 11 that didn't. It was off by 78 K (16%; +58 K) in 18 lowest reported temperatures of growth, against 47 K for guessing, and by 267 K (50%; +255 K) in 8 of decomposition, or 126 K (24%; +37 K) with graphite, against 86 K. Temperatures outside 50 to 650 °C count as those ends, and without graphite 9 of the 15 precursors didn't decompose below 650 °C. Most of the processes that grew the metal burn the ligands of Ru, Rh or Ir, and none confirms the model's growth from a chloride, or of a silicide or an aluminide. The model also missed our pass mark on published processes for Co, Cu, Ni, Pt, W and four nitrides, with no silicide or aluminide among them. They were listed beforehand, but the model was then changed after runs on closely related cycles, and a few weren't calculated. In rev-vdW-DF2 it grew the metal in 13 of 15 that did (7 if every adsorbate crowds every other, and 4 in RPBE), though two of those were only a Cu precursor's own decomposition. The count stayed at 13 until more of nitrogen's steps were added, which made it 14, but that came after these results had been seen, so the gain is no test. It grew the metal in just 2 of 12 more that had been set aside as poorer tests. It grew a conducting nitride in 2 of 10 that did, and only from 450 °C. Of 28 that gave an oxide, another nitride or nothing, it wrongly grew the conductor in 11 (4 with that crowding), and nothing in 14. With O₂ or O₃ as the only co-reactant, all 12 processes of Co, Cu, Ni and W really gave oxides, but it gave the metal in 7. It was off by a mean 122 K (23% of the absolute temperature; +89 K with its sign) in 11 lowest reported temperatures of growth, most of all on the nitrides, against 79 K for guessing their median. In 11 temperatures of decomposition, many only bounds and none on Cu or Ni, it was off by 264 K (51%; +264 K), or 135 K (26%; +84 K) with graphite, against 66 K. Those figures count as 650 °C the 2 that didn't grow below that, and the 7 that didn't decompose (1 with graphite)."], "members": [{"member": "Ru(0001)", "note": "Perhaps lower in rev-vdW-DF2, r²SCAN+rVV10, optB88-vdW and RPBE. The precursor's carbon has no sink in the model's main runs, so any that stays shuts the face, and limits the growth by assumption. A lack of deposition by the precursor alone, or a window's upper end, is therefore no sign that it's stable. In the other limit, if its carbon can also become graphite with no barrier, which may be too easy, the precursor alone first goes on depositing at 300 °C in rev-vdW-DF2. Only bare C atoms and chains become graphite, so any other fragments can jam the face, and delay that by over 100 K.", "rev-vdW-DF2": 323.0, "r²SCAN+rVV10": 323.0, "optB88-vdW": 323.0, "RPBE": 323.0}, {"member": "Ru(10-11)", "note": "Perhaps lower in rev-vdW-DF2, r²SCAN+rVV10, optB88-vdW and RPBE. The precursor's carbon has no sink in the model's main runs, so any that stays shuts the face, and limits the growth by assumption. A lack of deposition by the precursor alone, or a window's upper end, is therefore no sign that it's stable. In the other limit, if its carbon can also become graphite with no barrier, which may be too easy, the precursor alone first goes on depositing at 275 °C in rev-vdW-DF2. Only bare C atoms and chains become graphite, so any other fragments can jam the face, and delay that by over 100 K.", "rev-vdW-DF2": 323.0, "r²SCAN+rVV10": 323.0, "optB88-vdW": 323.0, "RPBE": 323.0}, {"member": "Ru(10-15)", "note": "Perhaps lower in rev-vdW-DF2, r²SCAN+rVV10, optB88-vdW and RPBE. In the model all sites are alike, and each fragment and top has the best place that was found, so on this face every site can act as the step's edge, and the terraces have no paths of their own. As the precursor lands, a ligand already lets go of much of its hold on the metal, so its binding includes that, and its first barriers aren't those of the whole molecule. Whether a search finds such a form is partly chance, and can make similar precursors' binding differ by over 2 eV. The precursor's carbon has no sink in the model's main runs, so any that stays shuts the face, and limits the growth by assumption. A lack of deposition by the precursor alone, or a window's upper end, is therefore no sign that it's stable. In the other limit, if its carbon can also become graphite with no barrier, which may be too easy, the precursor alone first goes on depositing at 125 °C in rev-vdW-DF2. Only bare C atoms and chains become graphite, so any other fragments can jam the face, and delay that by over 100 K.", "rev-vdW-DF2": 323.0, "r²SCAN+rVV10": 323.0, "optB88-vdW": 323.0, "RPBE": 323.0}], "agreement": {"margin": 25.0, "all methods but RPBE": {"on_each_member's_sign": {"agree": 3, "disagree": 0}, "on_each_pair's_order": {"agree": 0, "disagree": 0, "too_close_to_tell": 3}}, "all methods": {"on_each_member's_sign": {"agree": 3, "disagree": 0}, "on_each_pair's_order": {"agree": 0, "disagree": 0, "too_close_to_tell": 3}}, "r²SCAN+rVV10 against rev-vdW-DF2": {"on_each_member's_sign": {"agree": 3, "disagree": 0}, "on_each_pair's_order": {"agree": 0, "disagree": 0, "too_close_to_tell": 3}, "mean_difference": 0.0, "mean_absolute_difference_as_percent_of_the_mean_size": 0.0, "mean_absolute_difference_in_changes_between_members_as_percent_of_their_mean_size": null}, "optB88-vdW against rev-vdW-DF2": {"on_each_member's_sign": {"agree": 3, "disagree": 0}, "on_each_pair's_order": {"agree": 0, "disagree": 0, "too_close_to_tell": 3}, "mean_difference": 0.0, "mean_absolute_difference_as_percent_of_the_mean_size": 0.0, "mean_absolute_difference_in_changes_between_members_as_percent_of_their_mean_size": null}, "RPBE against rev-vdW-DF2": {"on_each_member's_sign": {"agree": 3, "disagree": 0}, "on_each_pair's_order": {"agree": 0, "disagree": 0, "too_close_to_tell": 3}, "mean_difference": 0.0, "mean_absolute_difference_as_percent_of_the_mean_size": 0.0, "mean_absolute_difference_in_changes_between_members_as_percent_of_their_mean_size": null}}}, {"quantity": "the lowest temperature at which the precursor by itself goes on depositing if its carbon can also become graphite with no barrier, in K", "methods_and_checks": ["Our own mean-field simulations of thermal ALD on one face of the film, every 25 °C from 50 to 650 °C, with rate constants from plane-wave DFT: rev-vdW-DF2's structures and vibrations, and each functional's single points. Doses are 10 Pa of the precursor for 2 s and 100 Pa of each co-reactant for 10 s. optB88-vdW is close kin to rev-vdW-DF2, and RPBE has no dispersion, which can give a molecule a false barrier to landing. The model has only the film's own surface and buries free carbon only where a quantity says so, so it can miss the decomposition that ends a real window. It assumes that by-products never return, so that an uphill cycle can run, that a dose of Si or B limits itself, and that just one layer of a compound film can react in a cycle, and mixes freely. It also assumes that H and a co-reactant's own species don't crowd the precursor's, though in DFT's layers they do. Many windows rest on that, so a note gives rev-vdW-DF2's value with shared crowding where it differs. Each cycle has its own list of steps, whose choice can change a carbon-bearing precursor's growth hundreds of times, and decide whether there is any. A full layer can jam, since a step's products need their whole size in it, which can give a false lack of growth. Growth can be very sensitive to those sizes: making one residue 7% smaller cut one cycle's a hundredfold, and giving fragments that differ only in H their own sizes, in place of one, moved some onsets by over 200 K, in several functionals alike. Growth counts as the film's where it's near its composition, the precursor doesn't go on depositing with its residues, and no one foreign solid stays favoured, with over one atom a nm² of its foreign elements on the face, through all the doses (in unlimited growth, the precursor's) of the last cycle, or of most of the last ones where they swing. One usually is after some dose, so a real film may be impure. Growth doesn't count as self-limited where a longer dose of the precursor, or of a co-reactant with Al or Zn, was found to raise the deposit steeply, to several layers. All four functionals put every checked deposition from a halide, a carbonyl or RuO4 too far uphill, by about half of its enthalpy's mean size, so a lack of growth, or etching, may be false even where they agree. This model missed our pass mark against published processes (70% of each outcome right, and temperatures within 50 K, better than guessing their median and 75% in order). So did an earlier version, whose cases guided its changes. It ran at its own doses, on flat faces, and is fitted to no case, but wasn't built blind to any. Growth counted, self-limited or not, at any temperature that the paper tried, unless one foreign solid stayed favoured. The figures are rev-vdW-DF2's. Its new cases are too few for a pass. Of 6 processes that grew the metal, it grew it in 3, but all of those are just old cases with one more dose. In 6 that grew an oxide or a nitride, it grew no metal, but nothing else either. For 7 precursors, its temperatures of decomposition were a mean 219 K from the published ones (42% of the absolute temperature; +162 K with its sign), or 120 K (23%; +40 K) if their carbon can become graphite, against 85 K for guessing their median. Many of the published ones are only upper bounds, and one is disputed. On the old cases, which are no test of the changes, it grew the metal in 19 of the 24 that did (RPBE in 4, and rev-vdW-DF2 in 2 if every adsorbate crowds every other), and wrongly in 3 of the 11 that didn't. It was off by 78 K (16%; +58 K) in 18 lowest reported temperatures of growth, against 47 K for guessing, and by 267 K (50%; +255 K) in 8 of decomposition, or 126 K (24%; +37 K) with graphite, against 86 K. Temperatures outside 50 to 650 °C count as those ends, and without graphite 9 of the 15 precursors didn't decompose below 650 °C. Most of the processes that grew the metal burn the ligands of Ru, Rh or Ir, and none confirms the model's growth from a chloride, or of a silicide or an aluminide. The model also missed our pass mark on published processes for Co, Cu, Ni, Pt, W and four nitrides, with no silicide or aluminide among them. They were listed beforehand, but the model was then changed after runs on closely related cycles, and a few weren't calculated. In rev-vdW-DF2 it grew the metal in 13 of 15 that did (7 if every adsorbate crowds every other, and 4 in RPBE), though two of those were only a Cu precursor's own decomposition. The count stayed at 13 until more of nitrogen's steps were added, which made it 14, but that came after these results had been seen, so the gain is no test. It grew the metal in just 2 of 12 more that had been set aside as poorer tests. It grew a conducting nitride in 2 of 10 that did, and only from 450 °C. Of 28 that gave an oxide, another nitride or nothing, it wrongly grew the conductor in 11 (4 with that crowding), and nothing in 14. With O₂ or O₃ as the only co-reactant, all 12 processes of Co, Cu, Ni and W really gave oxides, but it gave the metal in 7. It was off by a mean 122 K (23% of the absolute temperature; +89 K with its sign) in 11 lowest reported temperatures of growth, most of all on the nitrides, against 79 K for guessing their median. In 11 temperatures of decomposition, many only bounds and none on Cu or Ni, it was off by 264 K (51%; +264 K), or 135 K (26%; +84 K) with graphite, against 66 K. Those figures count as 650 °C the 2 that didn't grow below that, and the 7 that didn't decompose (1 with graphite)."], "members": [{"member": "Ru(0001)", "note": "The precursor's carbon has no sink in the model's main runs, so any that stays shuts the face, and limits the growth by assumption. A lack of deposition by the precursor alone, or a window's upper end, is therefore no sign that it's stable. In the other limit, if its carbon can also become graphite with no barrier, which may be too easy, the precursor alone first goes on depositing at 300 °C in rev-vdW-DF2. Only bare C atoms and chains become graphite, so any other fragments can jam the face, and delay that by over 100 K.", "rev-vdW-DF2": 573.0, "r²SCAN+rVV10": 598.0, "optB88-vdW": 573.0, "RPBE": 473.0}, {"member": "Ru(10-11)", "note": "With shared crowding, 523 K. The precursor's carbon has no sink in the model's main runs, so any that stays shuts the face, and limits the growth by assumption. A lack of deposition by the precursor alone, or a window's upper end, is therefore no sign that it's stable. In the other limit, if its carbon can also become graphite with no barrier, which may be too easy, the precursor alone first goes on depositing at 275 °C in rev-vdW-DF2. Only bare C atoms and chains become graphite, so any other fragments can jam the face, and delay that by over 100 K.", "rev-vdW-DF2": 548.0, "r²SCAN+rVV10": 548.0, "optB88-vdW": 573.0, "RPBE": 473.0}, {"member": "Ru(10-15)", "note": "With shared crowding, 473 K. In the model all sites are alike, and each fragment and top has the best place that was found, so on this face every site can act as the step's edge, and the terraces have no paths of their own. As the precursor lands, a ligand already lets go of much of its hold on the metal, so its binding includes that, and its first barriers aren't those of the whole molecule. Whether a search finds such a form is partly chance, and can make similar precursors' binding differ by over 2 eV. The precursor's carbon has no sink in the model's main runs, so any that stays shuts the face, and limits the growth by assumption. A lack of deposition by the precursor alone, or a window's upper end, is therefore no sign that it's stable. In the other limit, if its carbon can also become graphite with no barrier, which may be too easy, the precursor alone first goes on depositing at 125 °C in rev-vdW-DF2. Only bare C atoms and chains become graphite, so any other fragments can jam the face, and delay that by over 100 K.", "rev-vdW-DF2": 398.0, "r²SCAN+rVV10": 423.0, "optB88-vdW": 398.0, "RPBE": 398.0}], "agreement": {"margin": 25.0, "all methods but RPBE": {"on_each_member's_sign": {"agree": 3, "disagree": 0}, "on_each_pair's_order": {"agree": 2, "disagree": 0, "too_close_to_tell": 1}}, "all methods": {"on_each_member's_sign": {"agree": 3, "disagree": 0}, "on_each_pair's_order": {"agree": 2, "disagree": 0, "too_close_to_tell": 1}}, "r²SCAN+rVV10 against rev-vdW-DF2": {"on_each_member's_sign": {"agree": 3, "disagree": 0}, "on_each_pair's_order": {"agree": 2, "disagree": 0, "too_close_to_tell": 1}, "mean_difference": 16.7, "mean_absolute_difference_as_percent_of_the_mean_size": 3.3, "mean_absolute_difference_in_changes_between_members_as_percent_of_their_mean_size": 14.3}, "optB88-vdW against rev-vdW-DF2": {"on_each_member's_sign": {"agree": 3, "disagree": 0}, "on_each_pair's_order": {"agree": 2, "disagree": 0, "too_close_to_tell": 1}, "mean_difference": 8.33, "mean_absolute_difference_as_percent_of_the_mean_size": 1.6, "mean_absolute_difference_in_changes_between_members_as_percent_of_their_mean_size": 14.3}, "RPBE against rev-vdW-DF2": {"on_each_member's_sign": {"agree": 3, "disagree": 0}, "on_each_pair's_order": {"agree": 2, "disagree": 0, "too_close_to_tell": 1}, "mean_difference": -58.3, "mean_absolute_difference_as_percent_of_the_mean_size": 11.5, "mean_absolute_difference_in_changes_between_members_as_percent_of_their_mean_size": 57.1}}}, {"quantity": "the width of the film's window of self-limited growth up to 400 °C, in K (25 for each temperature in it)", "methods_and_checks": ["Our own mean-field simulations of thermal ALD on one face of the film, every 25 °C from 50 to 650 °C, with rate constants from plane-wave DFT: rev-vdW-DF2's structures and vibrations, and each functional's single points. Doses are 10 Pa of the precursor for 2 s and 100 Pa of each co-reactant for 10 s. optB88-vdW is close kin to rev-vdW-DF2, and RPBE has no dispersion, which can give a molecule a false barrier to landing. The model has only the film's own surface and buries free carbon only where a quantity says so, so it can miss the decomposition that ends a real window. It assumes that by-products never return, so that an uphill cycle can run, that a dose of Si or B limits itself, and that just one layer of a compound film can react in a cycle, and mixes freely. It also assumes that H and a co-reactant's own species don't crowd the precursor's, though in DFT's layers they do. Many windows rest on that, so a note gives rev-vdW-DF2's value with shared crowding where it differs. Each cycle has its own list of steps, whose choice can change a carbon-bearing precursor's growth hundreds of times, and decide whether there is any. A full layer can jam, since a step's products need their whole size in it, which can give a false lack of growth. Growth can be very sensitive to those sizes: making one residue 7% smaller cut one cycle's a hundredfold, and giving fragments that differ only in H their own sizes, in place of one, moved some onsets by over 200 K, in several functionals alike. Growth counts as the film's where it's near its composition, the precursor doesn't go on depositing with its residues, and no one foreign solid stays favoured, with over one atom a nm² of its foreign elements on the face, through all the doses (in unlimited growth, the precursor's) of the last cycle, or of most of the last ones where they swing. One usually is after some dose, so a real film may be impure. Growth doesn't count as self-limited where a longer dose of the precursor, or of a co-reactant with Al or Zn, was found to raise the deposit steeply, to several layers. All four functionals put every checked deposition from a halide, a carbonyl or RuO4 too far uphill, by about half of its enthalpy's mean size, so a lack of growth, or etching, may be false even where they agree. This model missed our pass mark against published processes (70% of each outcome right, and temperatures within 50 K, better than guessing their median and 75% in order). So did an earlier version, whose cases guided its changes. It ran at its own doses, on flat faces, and is fitted to no case, but wasn't built blind to any. Growth counted, self-limited or not, at any temperature that the paper tried, unless one foreign solid stayed favoured. The figures are rev-vdW-DF2's. Its new cases are too few for a pass. Of 6 processes that grew the metal, it grew it in 3, but all of those are just old cases with one more dose. In 6 that grew an oxide or a nitride, it grew no metal, but nothing else either. For 7 precursors, its temperatures of decomposition were a mean 219 K from the published ones (42% of the absolute temperature; +162 K with its sign), or 120 K (23%; +40 K) if their carbon can become graphite, against 85 K for guessing their median. Many of the published ones are only upper bounds, and one is disputed. On the old cases, which are no test of the changes, it grew the metal in 19 of the 24 that did (RPBE in 4, and rev-vdW-DF2 in 2 if every adsorbate crowds every other), and wrongly in 3 of the 11 that didn't. It was off by 78 K (16%; +58 K) in 18 lowest reported temperatures of growth, against 47 K for guessing, and by 267 K (50%; +255 K) in 8 of decomposition, or 126 K (24%; +37 K) with graphite, against 86 K. Temperatures outside 50 to 650 °C count as those ends, and without graphite 9 of the 15 precursors didn't decompose below 650 °C. Most of the processes that grew the metal burn the ligands of Ru, Rh or Ir, and none confirms the model's growth from a chloride, or of a silicide or an aluminide. The model also missed our pass mark on published processes for Co, Cu, Ni, Pt, W and four nitrides, with no silicide or aluminide among them. They were listed beforehand, but the model was then changed after runs on closely related cycles, and a few weren't calculated. In rev-vdW-DF2 it grew the metal in 13 of 15 that did (7 if every adsorbate crowds every other, and 4 in RPBE), though two of those were only a Cu precursor's own decomposition. The count stayed at 13 until more of nitrogen's steps were added, which made it 14, but that came after these results had been seen, so the gain is no test. It grew the metal in just 2 of 12 more that had been set aside as poorer tests. It grew a conducting nitride in 2 of 10 that did, and only from 450 °C. Of 28 that gave an oxide, another nitride or nothing, it wrongly grew the conductor in 11 (4 with that crowding), and nothing in 14. With O₂ or O₃ as the only co-reactant, all 12 processes of Co, Cu, Ni and W really gave oxides, but it gave the metal in 7. It was off by a mean 122 K (23% of the absolute temperature; +89 K with its sign) in 11 lowest reported temperatures of growth, most of all on the nitrides, against 79 K for guessing their median. In 11 temperatures of decomposition, many only bounds and none on Cu or Ni, it was off by 264 K (51%; +264 K), or 135 K (26%; +84 K) with graphite, against 66 K. Those figures count as 650 °C the 2 that didn't grow below that, and the 7 that didn't decompose (1 with graphite)."], "members": [{"member": "Ru(0001)", "note": "With shared crowding, 0 K. The precursor's own deposition leaves 0 K of rev-vdW-DF2's window if its carbon can also become graphite with no barrier. At 350 °C rev-vdW-DF2 favours solid C after Ru(tmm)(CO)3, by 1.08 eV an atom; and RuO2 after H2O, by 0.19 eV an atom. The model keeps such atoms on top, for another dose to remove, so a real film may be less pure, or that solid. The precursor's carbon has no sink in the model's main runs, so any that stays shuts the face, and limits the growth by assumption. A lack of deposition by the precursor alone, or a window's upper end, is therefore no sign that it's stable. In the other limit, if its carbon can also become graphite with no barrier, which may be too easy, the precursor alone first goes on depositing at 300 °C in rev-vdW-DF2. Only bare C atoms and chains become graphite, so any other fragments can jam the face, and delay that by over 100 K.", "rev-vdW-DF2": 125.0, "r²SCAN+rVV10": 100.0, "optB88-vdW": 75.0, "RPBE": 50.0}, {"member": "Ru(10-11)", "note": "With shared crowding, 0 K. The precursor's own deposition leaves 0 K of rev-vdW-DF2's window if its carbon can also become graphite with no barrier. At 350 °C rev-vdW-DF2 favours solid C after Ru(tmm)(CO)3, by 0.76 eV an atom; and RuO2 after H2O, by 0.14 eV an atom. The model keeps such atoms on top, for another dose to remove, so a real film may be less pure, or that solid. The precursor's carbon has no sink in the model's main runs, so any that stays shuts the face, and limits the growth by assumption. A lack of deposition by the precursor alone, or a window's upper end, is therefore no sign that it's stable. In the other limit, if its carbon can also become graphite with no barrier, which may be too easy, the precursor alone first goes on depositing at 275 °C in rev-vdW-DF2. Only bare C atoms and chains become graphite, so any other fragments can jam the face, and delay that by over 100 K.", "rev-vdW-DF2": 150.0, "r²SCAN+rVV10": 150.0, "optB88-vdW": 175.0, "RPBE": 75.0}, {"member": "Ru(10-15)", "note": "With shared crowding, 25 K. The precursor's own deposition leaves 0 K of rev-vdW-DF2's window if its carbon can also become graphite with no barrier. At 300 °C rev-vdW-DF2 favours solid C after Ru(tmm)(CO)3, by 0.84 eV an atom; and RuO2 after H2O, by 0.13 eV an atom. The model keeps such atoms on top, for another dose to remove, so a real film may be less pure, or that solid. In the model all sites are alike, and each fragment and top has the best place that was found, so on this face every site can act as the step's edge, and the terraces have no paths of their own. As the precursor lands, a ligand already lets go of much of its hold on the metal, so its binding includes that, and its first barriers aren't those of the whole molecule. Whether a search finds such a form is partly chance, and can make similar precursors' binding differ by over 2 eV. The precursor's carbon has no sink in the model's main runs, so any that stays shuts the face, and limits the growth by assumption. A lack of deposition by the precursor alone, or a window's upper end, is therefore no sign that it's stable. In the other limit, if its carbon can also become graphite with no barrier, which may be too easy, the precursor alone first goes on depositing at 125 °C in rev-vdW-DF2. Only bare C atoms and chains become graphite, so any other fragments can jam the face, and delay that by over 100 K.", "rev-vdW-DF2": 250.0, "r²SCAN+rVV10": 200.0, "optB88-vdW": 250.0, "RPBE": 150.0}], "agreement": {"margin": 25.0, "all methods but RPBE": {"on_each_member's_sign": {"agree": 3, "disagree": 0}, "on_each_pair's_order": {"agree": 2, "disagree": 0, "too_close_to_tell": 1}}, "all methods": {"on_each_member's_sign": {"agree": 3, "disagree": 0}, "on_each_pair's_order": {"agree": 2, "disagree": 0, "too_close_to_tell": 1}}, "r²SCAN+rVV10 against rev-vdW-DF2": {"on_each_member's_sign": {"agree": 3, "disagree": 0}, "on_each_pair's_order": {"agree": 2, "disagree": 0, "too_close_to_tell": 1}, "mean_difference": -25.0, "mean_absolute_difference_as_percent_of_the_mean_size": 14.3, "mean_absolute_difference_in_changes_between_members_as_percent_of_their_mean_size": 40.0}, "optB88-vdW against rev-vdW-DF2": {"on_each_member's_sign": {"agree": 3, "disagree": 0}, "on_each_pair's_order": {"agree": 2, "disagree": 0, "too_close_to_tell": 1}, "mean_difference": -8.33, "mean_absolute_difference_as_percent_of_the_mean_size": 14.3, "mean_absolute_difference_in_changes_between_members_as_percent_of_their_mean_size": 60.0}, "RPBE against rev-vdW-DF2": {"on_each_member's_sign": {"agree": 3, "disagree": 0}, "on_each_pair's_order": {"agree": 2, "disagree": 0, "too_close_to_tell": 1}, "mean_difference": -83.3, "mean_absolute_difference_as_percent_of_the_mean_size": 47.6, "mean_absolute_difference_in_changes_between_members_as_percent_of_their_mean_size": 20.0}}}]}